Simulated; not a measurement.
{"formula": "V12RhPt3", "space_group": "Pmmm", "property": "magnetic ground state among collinear orders", "method": {"name": "r²SCAN", "program": "dft", "known_error": "On metals of V to Ni other than oxides and halides in our tests, it told rightly whether a magnet has a net moment or is an antiferromagnet in 82 of 96, made strong magnets' net moments 14% too large on average, and gave moments to 13 of 22 that have no magnetic order. Its competing phases and elements may have used any of our builds. Put on one zero, their energies agreed within 0.13 meV per atom in nine of ten, but about one magnetic run in fifty ended in another state."}, "notes": ["The moments are spins alone, and a site's is that within a sphere whose radius is about 0.4 of its atom's shortest bond.", "A label such as V1 counts that element's sites, in the structure's order.", "The values with spin–orbit coupling rest on a further run, with no atom moved and the spins started along c. All the others leave it out.", "Plain r²SCAN's moments in the antiferromagnetic metals that we tested were about right where the measured ones are large, but 1 to 2 μB too high where those are about 2 μB or less. Plain r²SCAN also gives moments, small or large, to many metals that have no magnetic order."], "caution": "Some of these results are doubtful; see the notes after them.", "structure": {"cell": {"a": 4.78, "b": 4.779, "c": 9.561}, "sites": [["V", "2i", 0.2519, 0, 0], ["V", "2j", 0.2495, 0, 0.5], ["V", "2r", 0, 0.5, 0.1238], ["V", "2r", 0, 0.5, 0.3734], ["V", "4v", 0.5, 0.2526, 0.2482], ["Rh", "1f", 0.5, 0.5, 0], ["Pt", "1h", 0.5, 0.5, 0.5], ["Pt", "2q", 0, 0, 0.249]], "relaxed_in": "r²SCAN", "starting_structure": "a guess, made by putting other elements into another crystal's structure, and relaxing or resizing it with learned potentials"}, "values": {"magnetic_order": "antiferromagnetic", "kind_of_order_is_decided_in_this_method": true, "net_moment_μB_per_formula_unit": 0.0, "site_moments_μB": {"V1": [0.56, -0.56], "V2": [0.85, -0.85]}, "with_spin_orbit": {"sizes_of_spin_moments_μB": {"V": {"from": 0.0, "to": 0.82}}}, "without_it_on_the_same_k_points": {"sizes_of_spin_moments_μB": {"V": {"from": 0.0, "to": 0.85}}}, "list_of_orders": [{"order": "the ground state's order (spins opposed in all of the V1–V1 pairs at 2.37 Å)", "energy_meV_per_magnetic_atom": -14.3}, {"order": "no moments", "energy_meV_per_magnetic_atom": 0}]}, "ground_state": {"method": "r²SCAN", "program": "dft", "energy_above_hull_meV_per_atom": 3}, "notes_on_the_results": {"notes": ["By their coarse meshes of k-points, the list's energies can be several meV off.", "Spins are opposed in all of the V1–V1 pairs at 2.37 Å and in all of the V2–V2 pairs at 2.39 Å. The spins form alternating (100) layers, 2.4 Å apart.", "This is the lowest state found from 14 collinear starts. The list's distances and energies, per magnetic atom, are from rougher runs with fewer k-points, on the structure relaxed from parallel spins. With the two compared states relaxed and with the full k-points, this state lies 16.0 meV per magnetic atom below the state without moments. The atoms that count as magnetic here are 1/3 of the V."]}}